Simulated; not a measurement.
{"property": "how strain changes a point defect's energies", "host": "bixbyite Sc2O3", "formula": "Sc2O3", "defect": "Al on a site of Sc paired with F on a site of O", "symbol": "Al_Sc–F_O", "method": "Plane-wave PAW DFT, in a supercell of 160 sites with one k-point away from Γ, Gaussian smearing of 0.01 eV and no symmetry, at 0 K and without vibrations, dispersion or spin–orbit coupling. Each charge starts from its own lowest site, structure and spin, which a search of many sites, rebonded shapes and random moves had found in r²SCAN and HSE06, without strain and with an older build. HSE06 relaxed the atoms to 0.005 eV/Å without strain, and to 0.01 at each strain of the series. DD-r²SCAN and r²SCAN each moved the atoms again, without strain. Each method has its own lattice and elastic constants, and its cutoff's middle is 510 eV in HSE06, 570 eV in DD-r²SCAN and 570 eV in r²SCAN. DD-r²SCAN is a dielectric-dependent global hybrid on r²SCAN, whose 23.5% of exact exchange is the inverse of r²SCAN's optical permittivity. Each relaxed cell was searched for lower electronic states, with an open shell's net spin held. A strained one starts from the unstrained structure and magnetic order, so another form may come lower under strain. Dipoles come from the stress less the perfect supercell's, averaged over the defect's own symmetry. Charged formation energies have Kumagai and Oba's correction, with r²SCAN's static permittivity and its slope in the strain. Their dipoles take the band edge's own slope, in place of the program's estimated offset.", "known_error": "Against measurements, and as a share of their mean size, HSE06 missed the volumes of 12 dopants in Si, Ge, GaAs and diamond by 20% on average, the pressure shifts of 16 levels in Si, Ge, GaAs and InP by 19%, and the traceless dipoles of 6 defects in Si and diamond by 26%, with every clear sign right. Most of those levels' shifts are largely the band's own. No other host was checked, and so no oxide or nitride.", "definitions": "Strain and stress are positive in tension. The conventional cell's a lies along x and its b in the plane of x and y, and tensors are listed as xx, yy, zz, yz, xz and xy. The elastic dipole is minus the formation energy's slope in the strain, with the atoms' chemical potentials fixed. The relaxation volume is that energy's slope in the pressure, where 1 Å³ is 6.24 meV/GPa. It's the crystal's change of volume at a fixed number of sites. An atom's listed neighbours are only its nearest, and may leave out bonds that are over about a tenth longer. A charged defect's values depend on where its electrons go, and have the Fermi level tied to the valence band's top unless they name the conduction band. Where a strain splits either edge, dipoles and slopes take its mean, while the series takes the highest valence state and the lowest conduction one. Under biaxial strain the crystal is a film on the named plane with a free face, and under uniaxial stress a bar along the named direction with free sides, both by linear elasticity. Slopes are for the printed orientation under each equivalent plane or direction. The series takes at each sign the one that lowers the energy most, as if the defect could turn. Each charge is oriented and turned by itself, so the difference of two charges' printed slopes needn't be a level's. The values hold only for the printed form and its copies under the host's symmetry. Any form on an unlike site or along an unlike bond wasn't strained, though it can lie close in energy and have slopes of the other sign.", "notes": ["All the methods share a supercell and k-point that needn't have the host's symmetry. Where an unpaired electron has nearly equal orbitals to choose from, that can pick one or turn the dipole."], "host_crystal": {"space_group": "Ia-3", "a_b_c_Å": {"HSE06": [9.825, 9.825, 9.825], "DD-r²SCAN": [9.799, 9.799, 9.799], "r²SCAN": [9.834, 9.834, 9.834]}, "volume_per_atom_Å3": {"HSE06": 11.85, "DD-r²SCAN": 11.76, "r²SCAN": 11.89}, "bulk_modulus_GPa": {"HSE06": 182, "DD-r²SCAN": 192, "r²SCAN": 182}, "elastic_constants_in_HSE06_GPa": {"C11": 292, "C12": 128, "C44": 95}, "band_gap_eV": {"HSE06": 5.71, "DD-r²SCAN": 6.73, "r²SCAN": 4.44}, "gap_under_pressure_meV_per_GPa": {"HSE06": 8.1, "DD-r²SCAN": 8.1, "r²SCAN": 8.3}, "dipole_to_add_per_unit_charge_for_the_conduction_band_in_HSE06_eV": [1.5, 1.5, 1.5, 0.0, 0.0, 0.0]}, "states": [{"charge": 1, "net_spin_μB": 0, "structure_in_HSE06": {"point_group_within_0.1_Å": "1", "in_words": "One Al has 5 O at 1.85 to 1.94 Å, and lies 0.20 Å from a site of Sc, which in the perfect crystal has 6 neighbours at a mean 2.12 Å. One F has 3 Sc at 2.15 to 2.27 Å and 1 Al at 2.31 Å, and lies on a site of O, which in the perfect crystal has 4 neighbours at a mean 2.12 Å.", "nearest_atoms_Å": ["F 0.78 -0.47 -0.71", "Al -0.78 0.47 0.71", "O -1.99 1.27 1.86", "O 0.16 -0.83 1.80", "O -1.45 1.65 -0.68", "O -1.81 -0.87 -0.25", "O 0.56 1.69 1.41", "Sc 1.88 0.47 -2.31", "Sc 1.45 -2.11 0.63", "Sc -0.69 -1.71 -1.90"]}, "Bader_charges_and_volumes_in_HSE06": "Al +2.58 e and 3.5 Å³; F -0.86 e and 12.6 Å³; the perfect host's O -1.43 e and 14.1 Å³; the perfect host's Sc +2.14 e and 8.4 Å³", "elastic_dipole_eV": {"HSE06": [-8.8, -6.9, -6.6, -0.3, -2.2, -0.8], "DD-r²SCAN": [-9.6, -7.7, -7.5, -0.2, -2.2, -0.9], "r²SCAN": [-8.8, -7.3, -6.9, -0.2, -1.9, -0.9]}, "relaxation_volume_Å3": {"HSE06": -6.5, "DD-r²SCAN": -6.9, "r²SCAN": -6.7}, "relaxation_volume_with_the_Fermi_level_at_the_conduction_band_Å3": {"HSE06": -5.2, "DD-r²SCAN": -5.6, "r²SCAN": -5.4}, "slopes_of_the_formation_energy": {"meV_per_%_of_biaxial_strain": {"(0 0 1)": {"HSE06": 99, "DD-r²SCAN": 107, "r²SCAN": 99}, "(0 1 0)": {"HSE06": 93, "DD-r²SCAN": 101, "r²SCAN": 92}, "(1 0 0)": {"HSE06": 59, "DD-r²SCAN": 67, "r²SCAN": 63}}, "meV_per_%_of_strain_under_uniaxial_stress": {"[1 1 0]": {"HSE06": 47, "DD-r²SCAN": 52, "r²SCAN": 48}, "[1 -1 0]": {"HSE06": 28, "DD-r²SCAN": 30, "r²SCAN": 27}, "[1 0 -1]": {"HSE06": 8, "DD-r²SCAN": 12, "r²SCAN": 12}, "[1 0 1]": {"HSE06": 63, "DD-r²SCAN": 66, "r²SCAN": 58}, "[0 1 -1]": {"HSE06": 19, "DD-r²SCAN": 23, "r²SCAN": 21}, "[0 1 1]": {"HSE06": 26, "DD-r²SCAN": 28, "r²SCAN": 27}}}}, {"charge": 0, "net_spin_μB": 1, "structure_in_HSE06": {"point_group_within_0.04_Å": "1", "in_words": "One Al has 5 O at 1.87 to 1.97 Å and 1 F at 1.97 Å, and lies 0.15 Å from a site of Sc, which in the perfect crystal has 6 neighbours at a mean 2.12 Å. One F has 1 Al at 1.97 Å and 3 Sc at 2.20 to 2.36 Å, and lies 0.37 Å from a site of O, which in the perfect crystal has 4 neighbours at a mean 2.12 Å. The largest moments, in μB, are 0.23 on Sc and 0.21 on Sc.", "nearest_atoms_Å": ["F 0.65 -0.35 -0.66", "Al -0.64 0.35 0.66", "O -1.86 1.15 1.83", "O 0.29 -0.93 1.79", "O -1.38 1.54 -0.70", "O 0.68 1.60 1.41", "O -1.75 -0.99 -0.27", "Sc 2.03 0.26 -2.25", "Sc -0.60 -1.82 -1.90", "Sc 1.61 -2.14 0.53"]}, "Bader_charges_and_volumes_in_HSE06": "Al +2.59 e and 3.4 Å³; F -0.91 e and 11.9 Å³", "elastic_dipole_eV": {"HSE06": [-6.8, -5.7, -5.8, -0.8, -1.7, -0.8], "DD-r²SCAN": [-7.5, -6.5, -6.7, -0.6, -1.6, -0.8], "r²SCAN": [-6.9, -5.9, -6.0, -0.7, -1.5, -0.9]}, "relaxation_volume_Å3": {"HSE06": -5.4, "DD-r²SCAN": -5.8, "r²SCAN": -5.5}, "slopes_of_the_formation_energy": {"meV_per_%_of_biaxial_strain": {"(0 0 1)": {"HSE06": 74, "DD-r²SCAN": 80, "r²SCAN": 74}, "(0 1 0)": {"HSE06": 76, "DD-r²SCAN": 84, "r²SCAN": 76}, "(1 0 0)": {"HSE06": 56, "DD-r²SCAN": 66, "r²SCAN": 57}}, "meV_per_%_of_strain_under_uniaxial_stress": {"[1 1 0]": {"HSE06": 37, "DD-r²SCAN": 41, "r²SCAN": 40}, "[1 -1 0]": {"HSE06": 19, "DD-r²SCAN": 20, "r²SCAN": 17}, "[1 0 -1]": {"HSE06": 8, "DD-r²SCAN": 13, "r²SCAN": 10}, "[1 0 1]": {"HSE06": 50, "DD-r²SCAN": 52, "r²SCAN": 48}, "[0 1 -1]": {"HSE06": 11, "DD-r²SCAN": 18, "r²SCAN": 13}, "[0 1 1]": {"HSE06": 32, "DD-r²SCAN": 33, "r²SCAN": 30}}}}, {"charge": -1, "net_spin_μB": 0, "structure_in_HSE06": {"point_group_within_0.1_Å": "1", "in_words": "One Al has 5 O at 1.87 to 1.98 Å and 1 F at 1.94 Å, and lies 0.16 Å from a site of Sc, which in the perfect crystal has 6 neighbours at a mean 2.12 Å. One F has 1 Al at 1.94 Å and 3 Sc at 2.19 to 2.34 Å, and lies 0.42 Å from a site of O, which in the perfect crystal has 4 neighbours at a mean 2.12 Å.", "nearest_atoms_Å": ["F 0.62 -0.33 -0.66", "Al -0.62 0.34 0.66", "O -1.84 1.13 1.83", "O 0.31 -0.94 1.78", "O -1.37 1.53 -0.70", "O 0.69 1.59 1.42", "O -1.74 -1.01 -0.26", "Sc 2.11 0.16 -2.19", "Sc -0.57 -1.84 -1.90", "Sc 1.69 -2.09 0.45"]}, "elastic_dipole_eV": {"HSE06": [-3.8, -2.0, -2.6, -1.5, -2.3, -1.2], "DD-r²SCAN": [-4.7, -2.8, -3.4, -1.5, -2.2, -1.2], "r²SCAN": [-4.3, -2.6, -3.0, -1.4, -2.0, -1.3]}, "relaxation_volume_Å3": {"HSE06": -2.5, "DD-r²SCAN": -3.0, "r²SCAN": -2.9}, "relaxation_volume_with_the_Fermi_level_at_the_conduction_band_Å3": {"HSE06": -3.8, "DD-r²SCAN": -4.3, "r²SCAN": -4.2}, "slopes_of_the_formation_energy": {"meV_per_%_of_biaxial_strain": {"(0 0 1)": {"HSE06": 36, "DD-r²SCAN": 44, "r²SCAN": 42}, "(0 1 0)": {"HSE06": 46, "DD-r²SCAN": 56, "r²SCAN": 50}, "(1 0 0)": {"HSE06": 12, "DD-r²SCAN": 20, "r²SCAN": 17}}, "meV_per_%_of_strain_under_uniaxial_stress": {"[1 1 0]": {"HSE06": 29, "DD-r²SCAN": 32, "r²SCAN": 32}, "[1 -1 0]": {"HSE06": -1, "DD-r²SCAN": 2, "r²SCAN": 0}, "[1 0 -1]": {"HSE06": -11, "DD-r²SCAN": -6, "r²SCAN": -6}, "[1 0 1]": {"HSE06": 46, "DD-r²SCAN": 49, "r²SCAN": 44}, "[0 1 -1]": {"HSE06": -14, "DD-r²SCAN": -11, "r²SCAN": -11}, "[0 1 1]": {"HSE06": 24, "DD-r²SCAN": 27, "r²SCAN": 24}}}}], "levels": [{"transition": "(+1/0)", "notes": ["In r²SCAN it lies outside the gap."], "above_the_valence_band_eV": {"HSE06": 5.35, "DD-r²SCAN": 5.92, "r²SCAN": 4.45}, "growth_of_its_distance_from_the_valence_band_meV_per_GPa": {"HSE06": 7, "DD-r²SCAN": 7, "r²SCAN": 8}, "growth_of_its_distance_from_the_conduction_band_meV_per_GPa": {"HSE06": 1, "DD-r²SCAN": 1, "r²SCAN": 1}}, {"transition": "(0/-1)", "notes": ["In r²SCAN it lies outside the gap."], "above_the_valence_band_eV": {"HSE06": 5.4, "DD-r²SCAN": 6.06, "r²SCAN": 4.55}, "growth_of_its_distance_from_the_valence_band_meV_per_GPa": {"HSE06": 18, "DD-r²SCAN": 17, "r²SCAN": 16}, "growth_of_its_distance_from_the_conduction_band_meV_per_GPa": {"HSE06": -10, "DD-r²SCAN": -9, "r²SCAN": -8}}], "agreement_of_the_methods": "Each of the defect's volumes and slopes has 3 methods. Of the 34 that aren't close to zero, they agree on every sign, and their range is a median 11% of the largest size. They agree on the order of the charges' volumes.", "series_in_HSE06": {"hydrostatic_pressure": {"volume_change_%": [-1.5, 0.0, 1.5], "pressure_GPa": [2.83, 0.0, -2.64], "band_gap_eV": [5.734, 5.712, 5.69], "charge_+1": {"change_in_formation_energy_meV": [-116, 0, 106], "the_same_at_the_conduction_band_meV": [-94, 0, 84], "mean_distance_from_Al_to_its_5_nearest_O_Å": [1.914, 1.921, 1.928], "mean_distance_from_F_to_its_3_nearest_Sc_Å": [2.211, 2.214, 2.216]}, "charge_0": {"change_in_formation_energy_meV": [-96, 0, 87], "mean_distance_from_Al_to_its_5_nearest_O_Å": [1.932, 1.942, 1.952], "mean_distance_from_F_to_its_1_nearest_Al_Å": [1.961, 1.971, 1.981]}, "charge_-1": {"change_in_formation_energy_meV": [-48, 0, 38], "mean_distance_from_Al_to_its_5_nearest_O_Å": [1.933, 1.943, 1.953], "mean_distance_from_F_to_its_1_nearest_Al_Å": [1.93, 1.939, 1.949]}, "(+1/0)_above_the_valence_band_eV": [5.371, 5.351, 5.332], "(0/-1)_above_the_valence_band_eV": [5.443, 5.395, 5.346]}, "biaxial_strain_on_(0 0 1)_unless_another_is_named": {"strain_%": [-2.0, -1.0, 0.0, 1.0, 2.0], "stress_GPa": [-6.55, -3.17, 0.0, 2.97, 5.76], "volume_change_per_unit_strain": 1.13, "band_gap_eV": [5.673, 5.697, 5.712, 5.649, 5.582], "rise_of_the_valence_top_beyond_its_mean_slope_meV": [67, 31, 0, 46, 92], "charge_+1": {"plane": ["(0 0 1)", "(0 0 1)", null, "(1 0 0)", "(1 0 0)"], "change_in_formation_energy_meV": [-144, -72, 0, 96, 176], "the_same_at_the_conduction_band_meV": [-183, -87, 0, 33, 45], "mean_distance_from_Al_to_its_5_nearest_O_Å": [1.907, 1.914, 1.921, 1.922, 1.924], "mean_distance_from_F_to_its_3_nearest_Sc_Å": [2.201, 2.207, 2.214, 2.2, 2.189]}, "charge_0": {"plane": ["(0 1 0)", "(0 1 0)", null, "(1 0 0)", "(1 0 0)"], "change_in_formation_energy_meV": [-158, -77, 0, 54, 104], "mean_distance_from_Al_to_its_5_nearest_O_Å": [1.925, 1.933, 1.942, 1.946, 1.95], "mean_distance_from_F_to_its_1_nearest_Al_Å": [1.962, 1.969, 1.971, 1.999, 2.028]}, "charge_-1": {"plane": ["(0 1 0)", "(0 1 0)", null, "(1 0 0)", "(1 0 0)"], "change_in_formation_energy_meV": [-165, -78, 0, -34, -72], "mean_distance_from_Al_to_its_5_nearest_O_Å": [1.926, 1.934, 1.943, 1.948, 1.953], "mean_distance_from_F_to_its_1_nearest_Al_Å": [1.922, 1.931, 1.939, 1.955, 1.972]}, "(+1/0)_above_the_valence_band_eV": [5.338, 5.345, 5.351, 5.309, 5.279], "(0/-1)_above_the_valence_band_eV": [5.388, 5.394, 5.395, 5.307, 5.219], "notes": ["At +1% and +2%, the two levels of the charge 0 are in reverse order, so it isn't stable at any Fermi level there."]}, "uniaxial_stress_along_[1 1 0]_unless_another_is_named": {"strain_%": [-1.0, 0.0, 1.0], "stress_GPa": [-2.39, 0.0, 2.29], "volume_change_per_unit_strain": 0.43, "band_gap_eV": [5.704, 5.712, 5.688], "rise_of_the_valence_top_beyond_its_mean_slope_meV": [15, 0, 18], "charge_+1": {"direction": ["[1 0 1]", null, "[1 0 -1]"], "change_in_formation_energy_meV": [-50, 0, 24], "the_same_at_the_conduction_band_meV": [-58, 0, -1], "mean_distance_from_Al_to_its_5_nearest_O_Å": [1.915, 1.921, 1.922], "mean_distance_from_F_to_its_3_nearest_Sc_Å": [2.202, 2.214, 2.213]}, "charge_0": {"direction": ["[1 0 1]", null, "[1 0 -1]"], "change_in_formation_energy_meV": [-52, 0, 6], "mean_distance_from_Al_to_its_5_nearest_O_Å": [1.936, 1.942, 1.943], "mean_distance_from_F_to_its_1_nearest_Al_Å": [1.987, 1.971, 1.99]}, "charge_-1": {"direction": ["[1 0 1]", null, "[0 1 -1]"], "change_in_formation_energy_meV": [-63, 0, -33], "mean_distance_from_Al_to_its_5_nearest_O_Å": [1.937, 1.943, 1.946], "mean_distance_from_F_to_its_1_nearest_Al_Å": [1.949, 1.939, 1.936]}, "(+1/0)_above_the_valence_band_eV": [5.349, 5.351, 5.334], "(0/-1)_above_the_valence_band_eV": [5.384, 5.395, 5.356]}}, "run_times": ["HSE06 relaxation and search for lower states of the perfect supercell, in the DFT code (160 atoms): 33 s on one H200.", "HSE06 relaxation and search for lower states, in the DFT code, 3 runs (160 atoms): 35 to 48 s each on one H100.", "HSE06 relaxations and searches for lower states under strain of the perfect supercell, in the DFT code, 7 runs (160 atoms): 60 to 115 s each on one H200.", "HSE06 relaxations and searches for lower states under strain, in the DFT code, 3 runs (160 atoms): 218 to 307 s each on one H100.", "DD-r²SCAN relaxation and search for lower states of the perfect supercell, in the DFT code (160 atoms): 51 s on one H200.", "DD-r²SCAN relaxation and search for lower states, in the DFT code, 3 runs (160 atoms): 52 to 70 s each on one H100.", "r²SCAN relaxation and search for lower states of the perfect supercell, in the DFT code (160 atoms): 311 s on 8 vCPUs (AMD EPYC).", "r²SCAN relaxation and search for lower states, in the DFT code, 3 runs (160 atoms): 360 to 904 s each on 8 vCPUs (AMD EPYC 9755)."]}